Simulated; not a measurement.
{"formula": "Zn2B2O5", "space_group": "P-1", "property": "elastic stiffness", "method": {"name": "r²SCAN, from the stresses under strains of about 1% with the atoms relaxed, at 0 K", "program": "dft", "known_error": "In our tests of r²SCAN on semiconductors and insulators without moments, the bulk modulus was typically 6% from the measured one (167 crystals), and the shear modulus 4%, mostly too high (57)."}, "notes": ["The constants are the independent ones, in Voigt's notation, with x along a and y in the plane of a and b.", "The first three moduli are a polycrystal's, as Hill's means of Reuss's and Voigt's bounds, and they give the sound speeds and the Debye temperature. The hydrostatic bulk modulus is a single crystal's, in the limit of zero pressure. The minimum conductivity is Cahill's estimate of what vibrations alone would carry in the same solid fully disordered, at high temperature, and isn't the crystal's.", "An elastically stable crystal can still have unstable vibrations.", "The remaining notes are on the crystal's structure and ground state.", "The gap in r²SCAN is typically 20 to 30% too narrow, by our tests."], "caution": "Some of these results are doubtful; see the notes after them.", "values": {"bulk_modulus_GPa": 136, "shear_modulus_GPa": 44.7, "young_modulus_GPa": 121, "poisson_ratio": 0.35, "elastically_stable": true, "elastic_constants_GPa": {"C11": 172, "C12": 106, "C13": 96.4, "C22": 217, "C23": 143, "C33": 270, "C44": 75.7, "C55": 33.2, "C66": 46.8, "C14": -9.0, "C15": 15.1, "C16": -14.3, "C24": 22.1, "C25": 21.7, "C26": -41.1, "C34": 16.7, "C35": 25.6, "C36": -4.8, "C45": -12.9, "C46": 6.9, "C56": -10.7}, "density_g_per_cm3": 4.45, "hydrostatic_bulk_modulus_GPa": 122, "bulk_modulus_bounds_GPa": [122, 150], "shear_modulus_bounds_GPa": [37.3, 52.1], "universal_anisotropy_index": 2.2, "bulk_over_shear_modulus": 3.04, "young_moduli_along_x_y_z_GPa": [110, 86.5, 152], "linear_compressibilities_along_x_y_z_per_TPa": [3.65, 3.26, 1.27], "longitudinal_sound_speed_km_per_s": 6.63, "transverse_sound_speed_km_per_s": 3.17, "mean_sound_speed_km_per_s": 3.56, "debye_temperature_K": 499, "minimum_lattice_thermal_conductivity_W_per_m_K": 1.6}, "structure": {"cell": {"a": 3.157, "b": 6.106, "c": 9.281, "alpha": 103.92, "beta": 90.57, "gamma": 92.78}, "sites": [["Zn", "2i", 0.2348, 0.3642, 0.0989], ["Zn", "2i", 0.2522, 0.7832, 0.6375], ["B", "2i", 0.3218, 0.3181, 0.6441], ["B", "2i", 0.3172, 0.8797, 0.1695], ["O", "2i", 0.1805, 0.0886, 0.1791], ["O", "2i", 0.2483, 0.275, 0.4961], ["O", "2i", 0.2621, 0.6946, 0.0534], ["O", "2i", 0.2757, 0.5235, 0.7395], ["O", "2i", 0.4657, 0.1392, 0.6996]], "relaxed_in": "r²SCAN", "starting_structure": "a guess, made by putting other elements into another crystal's structure, and relaxing or resizing it with learned potentials"}, "ground_state": {"method": "r²SCAN", "program": "dft", "energy_above_hull_meV_per_atom": 53, "magnetic_order": "none"}, "notes_on_the_results": {"notes": ["The crystal is so anisotropic that its polycrystal's shear modulus, and what follows from that, is only a rough guide."]}, "run_times": {"this_property": ["r²SCAN relaxation in a fixed cell for the elastic constants, 13 runs (18 atoms, 108 k-points): from 12 s (2 steps) to 26 s (7 steps) on 16 vCPUs (AMD EPYC), summing to 3.9 min."]}}